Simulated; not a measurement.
{"property": "nucleation of a metal on a surface: a small cluster, flat against heaped", "metal": "Sn", "atoms": 4, "substrate": "Si(100)-(2×1), with one H on each dimer atom", "series": ["Sn clusters on Si(100)-(2×1), with one H on each dimer atom, by the number of atoms", "Clusters of 4 atoms on Si(100)-(2×1), with one H on each dimer atom, by the metal", "Clusters of 4 Sn atoms, by the substrate"], "slab": "The slab was cut from the bulk crystal, with 7 atomic layers and an H-capped back. The lowest 2 layers and their H are held. Its cell has 80 atoms. This is the flat monohydride, whereas a wafer that was last cleaned in HF is rougher and richer in H.", "method": "Plane-wave PAW DFT, with a dipole correction, a 2×2 k-mesh shifted off Γ and 0.03 eV of Gaussian smearing, from which the energies are extrapolated to none. r²SCAN+rVV10 (cutoff 510 eV) chose the structures. PBEsol (510 eV) and rev-vdW-DF2 (510 eV) relaxed those again wherever they give a value, with no wider search. All are on r²SCAN+rVV10's lattice. HSE06+D3(BJ) (510 eV) gives single points on r²SCAN+rVV10's structures. In the DFT code each final energy had a search for lower electronic states with collinear spins, which doesn't try every magnetic order. There is no spin–orbit, zero-point or thermal term, and no vibrations were calculated. The free atom is in each method's lowest state, which needn't be the real atom's.", "search": "The learned potentials PET-MAD-S v1.6.0 and PET-OMat-S v1.0.0 (with D3) and a third one relaxed 470 random, grown and altered starts, and any that split or came within 4.3 Å of its periodic image was dropped. r²SCAN+rVV10 at 450 eV on a 1×1 k-mesh shifted off Γ began to relax 21 of their low structures, and went on with 9, of which 4 had the full settings. A potential also chose some of the relaxations' steps, but every structure here ends on DFT's own forces (at most 0.06 eV/Å, or 0.08 in the other relaxed methods).", "definitions": "A cluster is heaped if an atom sits on top of others, or stands over 1.2 Å above one and clearly further from the slab, so an upright one counts. Any other is called flat, and can be tilted, puckered or even three-dimensional. Either may be a saddle. One under which a bond of the slab has parted counts apart, as reacted. Reactions, alloying and defects weren't searched for. But for their difference, the energies are of the lower of flat and heaped, and a positive binding is a gain.", "known_errors": "This method missed our own marks against measurements. In r²SCAN+rVV10, dimers' binding on metals had a median error of 47% (0.09 eV; always guessing the measured median gives 34%), too strong in 6 of 14, with the right sign in 10 of 11 changes over 0.1 eV. Lone atoms' binding, nearly all on metals, had a median error of 26% (0.53 eV; always guessing the measured median gives 15%), too strong in 21 of 26, with the right sign in 48 of 62 changes over 0.1 eV. Whether the flat cluster of six is the lower gave the observed wetting in 50 of 59 pairs, and wrongly said 'wets' in 9 and 'does not wet' in 0, while guessing that metals alone are wetted gets 50. No nitride, silica or passivated face was among these. A search of twice the effort from another seed, on 25 random pairs of this sort, ended over 0.1 eV lower for 8 of 129 structures and as much higher for 1 (by at most 1.2 eV, or 11% of that one's binding against free atoms). It found 6 forms that the first hadn't, and missed 3. With a denser mesh (and a metal one layer thicker) or a wider sheet, the binding per atom of 12 clusters of four against free atoms moved by at most 0.09 eV (2%). Heaped less flat moved by at most 0.11 eV (10% of its mean size), but for one case whose new search missed the lowest heap, by 2.0 eV.", "doubts": ["Some of these results are doubtful; see the notes after them."], "energies_eV": {"heaped less flat, for the whole cluster (positive if flat is lower)": {"r²SCAN+rVV10": -0.11, "PBEsol": -0.2, "rev-vdW-DF2": -0.03, "HSE06+D3(BJ)": -0.17}, "binding per atom, against lone adatoms": {"r²SCAN+rVV10": 1.4, "PBEsol": 1.04, "rev-vdW-DF2": 1.3, "HSE06+D3(BJ)": 1.31}, "binding of the last atom, against a lone adatom": {"r²SCAN+rVV10": 2.3, "PBEsol": 1.85, "rev-vdW-DF2": 2.09}, "binding per atom, against free atoms": {"r²SCAN+rVV10": 2.43, "PBEsol": 2.65, "rev-vdW-DF2": 2.44, "HSE06+D3(BJ)": 2.51}, "binding against two clusters, of 2 and 2 atoms": {"r²SCAN+rVV10": 2.05, "PBEsol": 1.78, "rev-vdW-DF2": 1.94, "HSE06+D3(BJ)": 1.95}}, "agreement_on_the_sign": {"heaped less flat, for the whole cluster (positive if flat is lower)": "too close to tell, as a value is within 0.05 eV of zero", "binding per atom, against lone adatoms": "all 4 methods agree"}, "reacted_over_the_lowest_intact_in_r²SCAN+rVV10_eV": -0.4, "structures_in_r²SCAN+rVV10": {"surface_cell_ang": [[10.87, 0.0], [0.0, 10.87]], "flat": {"shape": "planar", "raised_atoms": 0, "distances_between_neighbours_ang": [2.82, 2.83, 2.83, 2.84, 2.97], "each_atom's_nearest_in_the_slab_ang": ["H 2.78", "H 2.45", "H 2.77", "H 2.62"], "heights_over_the_clean_slab's_highest_atom_but_H_ang": [3.77, 3.81, 3.79, 3.93], "largest_move_of_a_slab_atom_but_H_ang": 0.03, "bader_charge_e": 0.07, "atoms'_Hirshfeld_moments_muB": [0.0, 0.0, 0.0, 0.0], "moment_of_the_cell_muB": 0.0, "highest_filled_and_lowest_empty_level_on_the_mesh_from_the_vacuum_eV": [-5.08, -3.9], "binding_within_the_cluster_lifted_off_and_frozen_eV": 9.1, "binding_of_that_frozen_cluster_to_the_slab_eV": 0.52, "distance_to_its_periodic_image_ang": 6.1, "atoms_from_its_middle_ang": ["Sn 0.04 1.48 -0.06", "Sn 2.41 -0.08 -0.02", "Sn -0.05 -1.48 -0.03", "Sn -2.40 0.08 0.11"], "nearest_slab_atoms_ang": ["H 2.69 -0.12 -2.45", "H -3.02 0.13 -2.43", "H -0.05 -2.86 -2.44", "H -0.29 2.87 -2.44"]}, "heaped": {"shape": "planar", "raised_atoms": 2, "distances_between_neighbours_ang": [2.78, 2.8, 2.86, 2.89, 2.97], "each_atom's_nearest_in_the_slab_ang": ["H 3.82", "H 3.07, H 3.07, H 3.44, H 3.44", "H 2.40, H 2.40", "H 4.89"], "heights_over_the_clean_slab's_highest_atom_but_H_ang": [4.44, 2.74, 1.56, 5.52], "largest_move_of_a_slab_atom_but_H_ang": 0.11, "bader_charge_e": 0.12, "atoms'_Hirshfeld_moments_muB": [0.0, 0.0, 0.0, 0.0], "moment_of_the_cell_muB": 0.0, "highest_filled_and_lowest_empty_level_on_the_mesh_from_the_vacuum_eV": [-5.16, -3.93], "binding_within_the_cluster_lifted_off_and_frozen_eV": 9.09, "binding_of_that_frozen_cluster_to_the_slab_eV": 0.65, "distance_to_its_periodic_image_ang": 9.3, "atoms_from_its_middle_ang": ["Sn 0.86 0.86 0.88", "Sn -0.86 -0.87 -0.82", "Sn 0.98 0.97 -2.01", "Sn -0.97 -0.96 1.95"], "nearest_slab_atoms_ang": ["H -1.01 2.31 -2.13", "H 2.32 -1.02 -2.13", "H -3.61 -0.59 -2.15", "H -0.58 -3.62 -2.15", "Si -1.29 2.57 -3.59", "Si 2.58 -1.30 -3.59"]}, "reacted": {"shape": "three-dimensional", "distances_between_neighbours_ang": [2.79, 2.84, 3.05, 3.1, 3.17, 3.54], "each_atom's_nearest_in_the_slab_ang": ["H 2.00, Si 2.78", "H 2.83, Si 2.91, H 3.19", "H 1.91", "H 3.63"], "heights_over_the_clean_slab's_highest_atom_but_H_ang": [2.81, 1.47, 3.64, 4.25], "slab_bonds_parted": {"H–Si": 1}, "largest_move_of_a_slab_atom_but_H_ang": 0.08, "bader_charge_e": 0.72, "atoms'_Hirshfeld_moments_muB": [0.0, 0.0, 0.0, 0.0], "moment_of_the_cell_muB": 0.0, "highest_filled_and_lowest_empty_level_on_the_mesh_from_the_vacuum_eV": [-4.83, -3.71], "distance_to_its_periodic_image_ang": 8.2, "atoms_from_its_middle_ang": ["Sn -1.86 -0.39 -0.24", "Sn 0.91 -0.76 -1.57", "Sn 0.14 1.92 0.60", "Sn 0.80 -0.77 1.21"], "nearest_slab_atoms_ang": ["H -1.58 1.59 -0.17", "H 1.52 2.37 -1.66", "Si -1.51 0.04 -2.96", "H 1.89 -3.42 -1.62", "Si 0.23 0.97 -4.28"]}}, "states_in_HSE06+D3(BJ)": {"flat": {"moment_of_the_cell_muB": 0.0, "highest_filled_and_lowest_empty_level_on_the_mesh_from_the_vacuum_eV": [-5.22, -3.71]}, "heaped": {"moment_of_the_cell_muB": 0.0, "highest_filled_and_lowest_empty_level_on_the_mesh_from_the_vacuum_eV": [-5.33, -3.75]}, "clean slab": {"band_edges_from_the_vacuum_on_a_2x2_mesh_through_Gamma_eV": [-5.43, -3.59]}, "D3's_part_of_heaped_less_flat_which_can_jump_with_coordination_eV": -0.18}, "lone_adatom": {"binding_against_the_free_atom_eV": {"r²SCAN+rVV10": 1.04, "PBEsol": 1.61, "rev-vdW-DF2": 1.14, "HSE06+D3(BJ)": 1.2}, "in_r²SCAN+rVV10": {"each_atom's_nearest_in_the_slab_ang": ["H 2.74, H 2.74, Si 2.77, Si 2.77, Si 2.94, Si 2.94, Si 2.94"], "heights_over_the_clean_slab's_highest_atom_but_H_ang": [0.35], "largest_move_of_a_slab_atom_but_H_ang": 0.16, "bader_charge_e": 0.29, "atoms'_Hirshfeld_moments_muB": [0.0], "moment_of_the_cell_muB": 0.0, "highest_filled_and_lowest_empty_level_on_the_mesh_from_the_vacuum_eV": [-4.13, -3.53]}}, "free_atom's_unpaired_electrons": {"r²SCAN+rVV10": 2.0, "PBEsol": 2.0, "rev-vdW-DF2": 2.0, "HSE06+D3(BJ)": 2.0}, "clean_slab_in_r²SCAN+rVV10": {"band_edges_from_the_vacuum_on_a_2x2_mesh_through_Gamma_eV": [-5.19, -3.77]}, "other_runs": "Those of the lone adatom, the clean slab and the other references are in this pair's record of two atoms, and each smaller cluster's in its own.", "notes_on_the_results": {"doubts": ["The lone adatom is only metastable. A separate search found one that stretches or opens a bond of the surface, and is more strongly bound by 0.67 eV in PBEsol (29% of its binding), 1.05 eV in rev-vdW-DF2 (48% of its binding) and 1.13 eV in r²SCAN+rVV10 (52% of its binding).", "With 2, 3 and 4 Sn a reacted structure lies lower in r²SCAN+rVV10, so the intact ones that the energies use are only metastable.", "The program questioned the state or energy of the free atom in PBEsol (fractionally_occupied_shell) and the free atom in rev-vdW-DF2 (fractionally_occupied_shell)."]}, "run_times": ["relaxations with a learned potential, and not DFT, 5 runs (84 atoms): 2 to 15 s each on one shared H100.", "search for a cluster's structures on the learned potential PET-MAD-S v1.6.0 (84 atoms): 520 s on 8 vCPUs (AMD EPYC).", "search for a cluster's structures on the learned potential PET-OMat-S v1.0.0 (84 atoms): 438 s on 8 vCPUs (AMD EPYC).", "r²SCAN+rVV10 points of a first look at a cluster, in the DFT code, 10 runs (84 atoms): 54 to 143 s each on 8 vCPUs (AMD EPYC, AMD EPYC 9755, Intel Xeon).", "r²SCAN+rVV10 points of a first look at a cluster (first steps chosen on PET-MAD-S v1.6.0, corrected to them), in the DFT code, 6 runs (84 atoms): 60 to 195 s each on 8 vCPUs (AMD EPYC, AMD EPYC 9755, Intel Xeon).", "r²SCAN+rVV10 points of a first look at a cluster (first steps chosen on PET-OMat-S v1.0.0, corrected to them), in the DFT code, 5 runs (84 atoms): 93 to 245 s each on 8 vCPUs (AMD EPYC 9755, Intel Xeon).", "r²SCAN+rVV10 points that relax a cluster (first steps chosen on PET-OMat-S v1.0.0, corrected to them), in the DFT code, 2 runs (84 atoms): 30 to 50 s each on 8 vCPUs (AMD EPYC, Intel Xeon).", "r²SCAN+rVV10 points that relax a cluster, in the DFT code, 6 runs (84 atoms): 18 to 42 s each on 8 vCPUs (AMD EPYC, Intel Xeon).", "r²SCAN+rVV10 points that relax a cluster, with the search for lower states (first steps chosen on PET-OMat-S v1.0.0, corrected to them), in the DFT code, 2 runs (84 atoms): 115 to 280 s each on 16 vCPUs (AMD EPYC, Intel Xeon).", "r²SCAN+rVV10 points that relax a cluster, with the search for lower states, in the DFT code, 2 runs (84 atoms): 117 to 186 s each on 16 vCPUs (AMD EPYC).", "PBEsol points that relax a cluster, with the search for lower states (first steps chosen on PET-OMat-S v1.0.0, corrected to them), in the DFT code (84 atoms): 129 s on 16 vCPUs (Intel Xeon).", "rev-vdW-DF2 points that relax a cluster, with the search for lower states (first steps chosen on PET-OMat-S v1.0.0, corrected to them), in the DFT code (84 atoms): 94 s on 16 vCPUs (AMD EPYC).", "HSE06+D3(BJ) single point of a cluster on its slab, with the search for lower states, in the DFT code, 2 runs (84 atoms): 33 to 34 s each on one H100.", "r²SCAN+rVV10 single points of a cluster lifted off its slab, with the search for lower states, in the DFT code, 2 runs (4 atoms): 54 to 65 s each on 8 vCPUs (AMD EPYC, AMD EPYC 9755).", "PBEsol points that relax a cluster, with the search for lower states, in the DFT code (84 atoms): 78 s on 16 vCPUs (AMD EPYC).", "rev-vdW-DF2 points that relax a cluster, with the search for lower states, in the DFT code (84 atoms): 75 s on 16 vCPUs (AMD EPYC)."]}